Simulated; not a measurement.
{"formula": "Gd6IrI10", "space_group": "P-1", "property": "magnetic ground state among collinear orders", "method": {"name": "r²SCAN+rVV10", "program": "dft", "known_error": "On compounds whose moments are Gd's in our tests, it told rightly whether a magnet has a net moment or is an antiferromagnet in 74 of 88, and gave a net moment to 14 of the 68 antiferromagnets. Its competing phases and elements may have used any of our builds. Put on one zero, their energies agreed within 0.13 meV per atom in nine of ten, but about one magnetic run in fifty ended in another state."}, "notes": ["The moments are spins alone, and a site's is that within a sphere whose radius is about 0.4 of its atom's shortest bond.", "A label such as Gd1 counts that element's sites, in the structure's order.", "The values with spin–orbit coupling rest on a further run, with no atom moved and the spins started along c. All the others leave it out."], "caution": "Some of these results are doubtful; see the notes after them.", "values": {"magnetic_order": "antiferromagnetic", "kind_of_order_is_decided_in_this_method": false, "net_moment_μB_per_formula_unit": 0.0, "site_moments_μB": {"Gd1": [7.06, -7.06], "Gd2": [7.06, -7.06], "Gd3": [7.04, -7.04], "Ir": [0.11, -0.11]}, "with_spin_orbit": {"sizes_of_spin_moments_μB": {"Gd": 7.03}}, "without_it_on_the_same_k_points": {"sizes_of_spin_moments_μB": {"Gd": 7.05}}, "list_of_orders": [{"order": "the ground state's order (spins opposed in all of the Gd1–Gd3 pairs at 3.77 Å, none of the Gd3–Gd3 pairs at 4.62 Å, all of the Gd2–Gd2 pairs at 4.74 Å, all of the Gd1–Gd1 pairs at 4.84 Å, none of the Gd2–Gd3 pairs at 6.40 Å, none of the Gd1–Gd2 pairs at 6.40 Å and all at 6.42 Å)", "energy_meV_per_magnetic_atom": -7.7}, {"order": "spins opposed in all of the Gd1–Gd3 pairs at 3.77 Å, none of the Gd3–Gd3 pairs at 4.62 Å, none of the Gd2–Gd2 pairs at 4.74 Å, all of the Gd1–Gd1 pairs at 4.84 Å, all of the Gd2–Gd3 pairs at 6.40 Å, none of the Gd1–Gd2 pairs at 6.40 Å and all at 6.42 Å", "energy_meV_per_magnetic_atom": -7.4}, {"order": "spins opposed in all of the Gd1–Gd3 pairs at 3.77 Å, none of the Gd3–Gd3 pairs at 4.62 Å, all of the Gd2–Gd2 pairs at 4.74 Å, none of the Gd1–Gd1 pairs at 4.84 Å, none of the Gd2–Gd3 pairs at 6.40 Å, none of the Gd1–Gd2 pairs at 6.40 Å and none at 6.42 Å", "energy_meV_per_magnetic_atom": -7.3}, {"order": "spins opposed in all of the Gd1–Gd3 pairs at 3.77 Å, all of the Gd3–Gd3 pairs at 4.62 Å, none of the Gd2–Gd2 pairs at 4.74 Å, all of the Gd1–Gd1 pairs at 4.84 Å, all of the Gd2–Gd3 pairs at 6.40 Å, all of the Gd1–Gd2 pairs at 6.40 Å and all at 6.42 Å", "energy_meV_per_magnetic_atom": -7.0}, {"order": "parallel spins", "energy_meV_per_magnetic_atom": 0}]}, "structure": {"cell": {"a": 7.688, "b": 9.595, "c": 9.678, "alpha": 107.81, "beta": 97.25, "gamma": 105.32}, "sites": [["Gd", "2i", 0.0289, 0.7158, 0.9152], ["Gd", "2i", 0.1142, 0.0396, 0.7534], ["Gd", "2i", 0.3627, 0.1331, 0.1727], ["Ir", "1a", 0, 0, 0], ["I", "2i", 0.0885, 0.3732, 0.8157], ["I", "2i", 0.2053, 0.7299, 0.6404], ["I", "2i", 0.2719, 0.0909, 0.4676], ["I", "2i", 0.364, 0.4645, 0.2772], ["I", "2i", 0.4503, 0.812, 0.0935]], "relaxed_in": "r²SCAN+rVV10", "starting_structure": "a guess, made by putting other elements into another crystal's structure, and relaxing or resizing it with learned potentials"}, "ground_state": {"method": "r²SCAN+rVV10", "program": "dft", "energy_above_hull_meV_per_atom": 0}, "notes_on_the_results": {"notes": ["By their coarse meshes of k-points, the list's energies can be several meV off.", "The magnetic order is undecided, since the lowest states are too close to rank with confidence. One of them has a net moment of 15.0 μB per formula unit, and the values are for another. Spins are opposed in all of the Gd1–Gd3 pairs at 3.78 Å and in none of the Gd1–Gd2 pairs at 3.83 Å. The pairs that I bridges at over 140° are Gd–I–Gd at 6.41 Å (169 to 172°), 1/3 opposed.", "This is the lowest state found from 40 collinear starts. The list's distances and energies, per Gd, are from rougher runs with fewer k-points, on the structure relaxed from parallel spins. With the two compared states relaxed and with the full k-points, this state lies 8.7 meV per Gd below parallel spins. The list leaves out further states, from −7.2 up.", "The ground state's band edges weren't searched for again with spin–orbit coupling, so its gap with that may be too wide.", "In r²SCAN+rVV10, a gap as narrow as this crystal's is often half the real one, or less."]}}